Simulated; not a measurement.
{"formula": "Zr2In9", "space_group": "P-3m1", "property": "orbital make-up of the electronic states", "method": {"name": "r²SCAN, with Löwdin's projections of the states", "program": "our DFT code", "known_error": "In our tests on 61 crystals, our DFT code and VASP agreed within 0.05 eV on a centre and 1 point on a share nine times in ten, but another choice of orbitals often changes a share by 10 to 60% of itself, and typically moves a centre by 0.1 eV, or by 0.3 for an early metal's d and 0.7 for a metal's p."}, "notes": ["Our DFT code projects the states on free atoms' orbitals, made orthogonal by Löwdin's method, and our own script averages over energy, so counts and shares are approximate.", "A shell's centre is the mean energy of the middle 80% of its filled states, over all its element's atoms, and its marks are the means around their 10% and 90% points. Its count includes its share of the bonds, so a formally empty shell has one too.", "Energies are from the Fermi level, and states are counted down to −17 eV. A shell may have gaps between its marks, so its centre is a mean and needn't be a level. Weight in a distant band can pull a mark far out, and the centre too.", "Densities of states are of both spins, and are converged to about 5%, except beside narrow peaks and in dips. Those at the Fermi level are averaged over about 0.1 eV, so beside a steep edge they take in its tail.", "The rest of the states lies in shells that aren't named, such as most elements' outer s, or in no orbital, as between the atoms. Most metals' empty p shells aren't projected on, so their neighbours' counts and shares take in part of that weight.", "These states are calculated without spin–orbit coupling, which would split In 5p."], "values": {"filled_shells": {"Zr 4d": {"electrons_per_atom": 3.3, "centre_eV": -2.14, "lower_mark_eV": -5.4, "upper_mark_eV": -0.5}, "In 5s": {"electrons_per_atom": 1.1, "centre_eV": -5.8, "lower_mark_eV": -9.1, "upper_mark_eV": -1.9}, "In 5p": {"electrons_per_atom": 2.0, "centre_eV": -3.64, "lower_mark_eV": -8.0, "upper_mark_eV": -1.0}}, "states_at_the_fermi_level_per_eV_per_atom": 0.48, "mean_states_per_eV_per_atom_in_ranges_from_the_fermi_level": {"−1.5 to 0 eV": 0.4, "−0.3 to 0 eV": 0.39, "0 to 0.3 eV": 0.49, "0 to 1.5 eV": 0.63}, "shares_at_the_fermi_level_percent": {"In 5p": 42, "Zr 4d": 32, "In 5s": 22, "the rest": 4}, "states_at_the_fermi_level_per_eV_per_atom_of_its_element": {"Zr 4d": 0.84, "In 5s": 0.13, "In 5p": 0.25}}, "structure": {"cell": {"a": 6.251, "c": 7.83}, "sites": [["Zr", "2d", "1/3", "2/3", 0.3223], ["In", "3e", 0.5, 0, 0], ["In", "6i", 0.1641, 0.8359, 0.6712]], "relaxed_in": "r²SCAN", "starting_structure": "a guess, made by putting other elements into another crystal's structure, and relaxing or resizing it with learned potentials"}, "ground_state": {"method": "r²SCAN", "program": "our DFT code", "energy_above_hull_meV_per_atom": 24, "magnetic_order": "none"}, "notes_on_the_results": {"notes": ["Within 1.5 eV of the Fermi level the density of states, per eV and atom and averaged over about 0.1 eV, is highest (1.00) at +1.35 eV. Within 1.5 eV of the Fermi level it is lowest (0.28) at −0.85 eV."]}, "run_times": {"this_property": ["Our DFT code, r²SCAN single point with density of states (11 atoms, 245 k-points, 1,296-point k-mesh for the density of states): 22 s on 16 vCPUs (AMD EPYC)."]}}